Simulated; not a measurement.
{"material": "F-43m ScPtSb(110) on Pnma MoO₃(100)", "family": "junctions of semiconductors and insulators", "design": {"substrate": "MoO3", "film": "ScPtSb", "fit": 1}, "method": "One abrupt interface between two stoichiometric slabs in vacuum, at 0 K, with the film strained to the substrate. Indices are on the axes of each space group's standard setting. Each crystal was relaxed beforehand in r²SCAN+rVV10 in VASP. The learned potential PET-MAD ranked its faces and endings, and with D3 chose the arrangement, and but for magnetic metals and some other magnets set the film's thinning and inner displacements and each slab's far face, which DFT holds as they are. r²SCAN+rVV10 in our DFT code (PAW, 480 eV, dipole correction) relaxed up to 6 Å on each side of the interface, and the same atoms of each slab alone, for up to three pairs of endings. The values are those of the pair with the highest work of separation less the cost of its two cuts, which is the potential's less what the bare slabs gain in DFT. Band edges are those of the unstrained bulk crystals in HSE06, plus any spin–orbit shift from r²SCAN in VASP, lined up by the atoms' potentials in each slab's middle, and followed to the interface along any field there.", "check_against_measurements": {"summary": "The valence offsets were compared with published measurements on 103 pairs, whatever face was measured, and the conduction offsets on 40, many of them derived from measured gaps. They were 0.91 and 0.93 eV off (root mean square). Half of the valence offsets were within 0.38 eV, but 19 missed by over 1 eV, and the worst by 3.9 eV. Sorted afterwards, those with a face that is said to be made neutral by a partly filled plane, or with a warning of a field, did no better than predicting no change, and those with a gap of over 6 eV were about 1.2 eV off. The work and the dipole are unchecked. About a fifth of the library was added after this comparison: most of its magnets, ordered alloys and semimetals, every crystal of over 24 atoms, and those with Pr, Nd or a noble gas.", "properties": {"valence offset": {"bar": "missed, with a mean error in a change of 0.92 eV, against a bar of 0.35 and 1.76 for predicting no change", "least_change_taken_as_resolved": "0.95 eV"}, "conduction offset": {"bar": "missed, with a mean error in a change of 0.70 eV, against a bar of 0.35 and 1.42 for predicting no change", "least_change_taken_as_resolved": "0.95 eV"}}}, "known_limit": "Our DFT code often warns that a k-mesh, which is shifted off Γ, lacks the crystal's symmetry. For 107 bulk crystals with that warning, the HSE06 gaps were within 0.1 eV of VASP's. Its effect on the slabs is untested.", "warnings": ["Nothing tests how far the two crystals would react in time, or whether this interface could be grown. Other faces, endings or oxygen contents can give very different values."], "caution": "Some of these results are doubtful; see the notes after them.", "substrate": {"formula": "MoO3", "space_group": "Pnma", "lattice_lengths_A": [13.616, 3.687, 3.901], "face": "(100)", "cells_in_the_ending": 1, "outer_planes_before_relaxing": "O, MoO at 1.8 Å, O at 2.2 Å", "on_the_relaxed_bare_face": "each element's outermost atom lies at a depth of 0.0 Å for O and 1.7 Å for Mo", "hse06_gap_eV": 3.2, "r2scan_rvv10_gap_without_spin_orbit_coupling_eV": 2.25, "spin_orbit_coupling_included": true, "bare_ionisation_energy_eV": 9.57, "bare_electron_affinity_eV": 6.37}, "film": {"formula": "ScPtSb", "space_group": "F-43m", "lattice_lengths_A": [6.338, 6.338, 6.338], "face": "(110)", "cells_in_the_ending": 1, "outer_planes_before_relaxing": "ScPtSb, ScPtSb at 2.2 Å", "on_the_relaxed_bare_face": "each element's outermost atom lies at a depth of 0.0 Å for Sb, 0.3 Å for Sc and 0.4 Å for Pt", "note": "The lattice lengths are the unstrained crystal's, and the bare levels the strained film's.", "hse06_gap_eV": 0.78, "r2scan_rvv10_gap_without_spin_orbit_coupling_eV": 0.75, "spin_orbit_coupling_included": true, "bare_ionisation_energy_eV": 4.02, "bare_electron_affinity_eV": 3.25}, "fit": "3 cells of ScPtSb(110) on 6 of MoO₃(100), with [1-1-2] along [001], in 86.3 Å² and 234 atoms; the film is strained by +0.8% and +0.5% in the plane and −0.4% along its normal", "values": {"valence_offset_eV": 3.18, "conduction_offset_eV": 0.75, "work_of_separation_J_per_m2": 1.41, "shortest_distance_across_A": 1.98, "interface_dipole_eV": -2.37, "alignment": "staggered (type II), with the lower conduction edge in MoO₃ and the higher valence edge in ScPtSb"}, "standard_errors": {"valence_offset_eV": 0.2, "conduction_offset_eV": 0.2, "interface_dipole_eV": 0.2}, "definitions": {"valence_offset_eV": "The film's valence edge less the substrate's.", "conduction_offset_eV": "The film's conduction edge less the substrate's.", "work_of_separation_J_per_m2": "The energy to part the interface into two relaxed slabs, with the film still strained.", "shortest_distance_across_A": "The shortest distance between an atom of the substrate and one of the film.", "interface_dipole_eV": "How far joining raises the film's levels against the substrate's, from where a common vacuum level puts them.", "standard_errors": "Rough allowances for tied endings, a field in a slab, charge in r²SCAN's bands or a semimetal's gap on the k-mesh. They aren't statistical, and leave out the method's own error."}, "search": ["the learned potential PET-MAD, with D3's dispersion, relaxed 32 placings, and has a work of separation of 1.45 J/m² for this one", "MoO₃ ends, before relaxing and in one cell of its face, in O, MoO at 1.8 Å, O at 2.2 Å", "ScPtSb ends, before relaxing and in one cell of its face, in ScPtSb, ScPtSb at 2.2 Å"], "other_endings": [], "bonding": "shortest distance across 1.98 Å (Sc–O, the film's atom first); contacts within 1.17 times their covalent radii and 0.7 Å of both atoms' shortest: Sc–O 8.1 per nm² at 1.98–2.09 Å, Sb–O 2.3 per nm² at 2.03–2.10 Å, Pt–O 1.2 per nm² at 2.32 Å", "structure": {"cell_A": [[0.0, 7.803, 0.0], [-11.061, 0.0, 0.0], [0.0, 0.0, 56.0]], "symbols": "O Mo O O O O Mo O O Mo O O O O Mo O O Mo O O O O Mo O O Mo O O O O Mo O O Mo O O O O Mo O O Mo O O O O Mo O O Mo O O O O Mo O O Mo O O O O Mo O O Mo O O O O Mo O O Mo O O O O Mo O O Mo O O O O Mo O O Mo O O O O Mo O O Mo O O O O Mo O O Mo O O O O Mo O O Mo O O O O Mo O O Mo O O O O Mo O O Mo O O O O Mo O O Mo O O O O Mo O Sc Pt Sb Sc Pt Sb Sc Pt Sb Sc Pt Sb Sc Pt Sb Sc Pt Sb Sc Pt Sb Sc Pt Sb Sc Pt Sb Sc Pt Sb Sc Pt Sb Sc Pt Sb Sc Pt Sb Sc Pt Sb Sc Pt Sb Sc Pt Sb Sc Pt Sb Sc Pt Sb Sc Pt Sb Sc Pt Sb Sc Pt Sb Sc Pt Sb Sc Pt Sb Sc Pt Sb Sc Pt Sb Sc Pt Sb Sc Pt Sb Sc Pt Sb Sc Pt Sb Sc Pt Sb", "substrate_atoms": 144, "positions_from_the_learned_potential_A": [[-6.45, 0.11, 7.17], [-6.45, 0.28, 8.83], [-6.46, 2.02, 9.05], [-4.61, 7.79, 9.37], [-6.46, 3.9, 11.21], [-4.61, 1.88, 11.51], [-4.61, 3.61, 11.73], [-4.61, 3.77, 13.4], [-6.45, 1.82, 13.99], [-6.45, 1.65, 15.66], [-6.45, 3.82, 15.88], [-4.61, 1.95, 16.19], [-6.45, 1.95, 18.01], [-4.61, 0.08, 18.32], [-4.61, 2.25, 18.54], [-4.61, 2.08, 20.21], [-6.45, 0.13, 20.8], [-6.46, 0.29, 22.46], [-6.44, 2.05, 22.7], [-4.61, 7.75, 23.01], [-6.38, 3.9, 25.39], [-4.69, 1.85, 24.81], [-4.57, 3.49, 25.28], [-3.95, 3.07, 26.98], [-6.45, 4.01, 7.17], [-6.45, 4.18, 8.83], [-6.46, 5.92, 9.05], [-4.61, 3.89, 9.37], [-6.46, 0.0, 11.21], [-4.61, 5.78, 11.51], [-4.61, 7.51, 11.73], [-4.61, 7.67, 13.4], [-6.45, 5.72, 13.99], [-6.45, 5.55, 15.66], [-6.45, 7.72, 15.88], [-4.61, 5.85, 16.19], [-6.45, 5.85, 18.01], [-4.61, 3.98, 18.32], [-4.61, 6.15, 18.54], [-4.61, 5.99, 20.21], [-6.45, 4.04, 20.8], [-6.45, 4.18, 22.45], [-6.52, 5.93, 22.68], [-4.65, 3.99, 23.14], [-6.43, 7.76, 24.7], [-4.55, 5.76, 25.44], [-4.62, 7.5, 25.22], [-4.85, 0.17, 26.94], [-2.77, 0.11, 7.17], [-2.77, 0.28, 8.83], [-2.77, 2.02, 9.05], [-0.93, 7.79, 9.37], [-2.77, 3.9, 11.21], [-0.93, 1.88, 11.51], [-0.92, 3.61, 11.73], [-0.92, 3.77, 13.4], [-2.77, 1.82, 13.99], [-2.77, 1.65, 15.66], [-2.77, 3.82, 15.88], [-0.92, 1.95, 16.19], [-2.77, 1.95, 18.01], [-0.92, 0.08, 18.32], [-0.92, 2.25, 18.54], [-0.92, 2.08, 20.21], [-2.77, 0.13, 20.8], [-2.77, 0.27, 22.45], [-2.75, 2.05, 22.69], [-0.88, 0.05, 23.17], [-2.75, 3.97, 24.83], [-0.91, 2.16, 24.98], [-0.91, 4.32, 25.17], [-0.83, 3.9, 27.14], [-2.77, 4.01, 7.17], [-2.77, 4.18, 8.83], [-2.77, 5.92, 9.05], [-0.93, 3.89, 9.37], [-2.77, 0.0, 11.21], [-0.93, 5.78, 11.51], [-0.92, 7.51, 11.73], [-0.92, 7.67, 13.4], [-2.77, 5.72, 13.99], [-2.77, 5.55, 15.66], [-2.77, 7.72, 15.88], [-0.92, 5.85, 16.19], [-2.77, 5.85, 18.01], [-0.92, 3.98, 18.32], [-0.92, 6.15, 18.54], [-0.92, 5.99, 20.21], [-2.77, 4.04, 20.8], [-2.79, 4.18, 22.46], [-2.76, 5.95, 22.69], [-0.9, 4.1, 23.1], [-2.82, 0.05, 24.88], [-0.92, 6.05, 25.46], [-0.95, 0.45, 25.22], [-1.48, 0.9, 27.13], [-10.14, 0.11, 7.17], [-10.14, 0.28, 8.83], [-10.14, 2.02, 9.05], [-8.3, 7.79, 9.37], [-10.14, 3.9, 11.21], [-8.3, 1.88, 11.51], [-8.3, 3.61, 11.73], [-8.3, 3.77, 13.4], [-10.14, 1.82, 13.99], [-10.14, 1.65, 15.66], [-10.14, 3.82, 15.88], [-8.3, 1.95, 16.19], [-10.14, 1.95, 18.01], [-8.3, 0.08, 18.32], [-8.3, 2.25, 18.54], [-8.3, 2.08, 20.21], [-10.14, 0.13, 20.8], [-10.14, 0.29, 22.45], [-10.16, 2.07, 22.7], [-8.35, 0.1, 23.17], [-10.16, 3.98, 24.93], [-8.25, 1.95, 25.37], [-8.29, 3.7, 25.24], [-8.82, 3.99, 27.17], [-10.14, 4.01, 7.17], [-10.14, 4.18, 8.83], [-10.14, 5.92, 9.05], [-8.3, 3.89, 9.37], [-10.14, 0.0, 11.21], [-8.3, 5.78, 11.51], [-8.3, 7.51, 11.73], [-8.3, 7.67, 13.4], [-10.14, 5.72, 13.99], [-10.14, 5.55, 15.66], [-10.14, 7.72, 15.88], [-8.3, 5.85, 16.19], [-10.14, 5.85, 18.01], [-8.3, 3.98, 18.32], [-8.3, 6.15, 18.54], [-8.3, 5.99, 20.21], [-10.14, 4.04, 20.8], [-10.11, 4.18, 22.45], [-10.06, 5.95, 22.7], [-8.25, 3.87, 23.17], [-10.13, 0.09, 25.35], [-8.34, 5.79, 25.13], [-8.29, 7.55, 25.28], [-7.74, 7.55, 27.04], [-10.18, 1.5, 48.54], [-9.26, 4.1, 48.47], [-0.96, 4.11, 48.83], [-10.15, 5.35, 46.44], [-9.22, 0.14, 46.42], [-8.27, 2.71, 46.41], [-10.13, 1.43, 44.19], [-9.21, 4.03, 44.19], [-0.91, 4.03, 44.19], [-10.13, 5.33, 41.96], [-9.21, 0.13, 41.96], [-8.28, 2.73, 41.96], [-10.13, 1.43, 39.72], [-9.21, 4.03, 39.72], [-0.91, 4.03, 39.72], [-10.13, 5.33, 37.49], [-9.21, 0.13, 37.49], [-8.28, 2.73, 37.49], [-10.13, 1.43, 35.26], [-9.21, 4.03, 35.26], [-0.91, 4.03, 35.26], [-10.13, 5.33, 33.01], [-9.22, 0.12, 33.04], [-8.29, 2.74, 33.02], [-10.15, 1.46, 30.86], [-9.25, 4.03, 30.69], [-0.91, 3.99, 30.81], [-10.33, 4.86, 28.21], [-9.21, 0.24, 28.8], [-8.14, 2.65, 28.69], [-2.81, 6.71, 48.54], [-1.88, 1.5, 48.47], [-4.65, 1.5, 48.83], [-2.77, 2.75, 46.44], [-1.85, 5.34, 46.42], [-0.9, 0.11, 46.41], [-2.76, 6.63, 44.19], [-1.84, 1.43, 44.19], [-4.6, 1.43, 44.19], [-2.76, 2.73, 41.96], [-1.84, 5.33, 41.96], [-0.91, 0.12, 41.96], [-2.76, 6.63, 39.72], [-1.84, 1.43, 39.72], [-4.6, 1.43, 39.72], [-2.76, 2.73, 37.49], [-1.84, 5.33, 37.49], [-0.91, 0.12, 37.49], [-2.76, 6.63, 35.26], [-1.84, 1.43, 35.26], [-4.6, 1.43, 35.26], [-2.75, 2.72, 33.0], [-1.84, 5.32, 33.04], [-0.92, 0.13, 33.02], [-2.85, 6.69, 30.91], [-1.81, 1.42, 30.66], [-4.56, 1.45, 30.78], [-2.28, 2.64, 27.96], [-2.03, 5.42, 28.9], [-0.72, 7.67, 28.74], [-6.5, 4.11, 48.54], [-5.57, 6.7, 48.47], [-8.33, 6.71, 48.83], [-6.46, 0.15, 46.44], [-5.54, 2.74, 46.42], [-4.59, 5.31, 46.41], [-6.45, 4.03, 44.19], [-5.52, 6.63, 44.19], [-8.28, 6.63, 44.19], [-6.45, 0.13, 41.96], [-5.52, 2.73, 41.96], [-4.6, 5.33, 41.96], [-6.45, 4.03, 39.72], [-5.52, 6.63, 39.72], [-8.28, 6.63, 39.72], [-6.45, 0.13, 37.49], [-5.52, 2.73, 37.49], [-4.6, 5.33, 37.49], [-6.45, 4.03, 35.26], [-5.52, 6.63, 35.26], [-8.28, 6.63, 35.26], [-6.46, 0.16, 33.06], [-5.51, 2.73, 33.04], [-4.61, 5.34, 33.05], [-6.47, 4.11, 30.89], [-5.57, 6.7, 30.84], [-8.29, 6.62, 30.79], [-6.27, 0.11, 28.35], [-5.58, 2.89, 28.84], [-4.64, 5.37, 28.67]], "relaxed_positions_A": [[-6.45, 0.11, 7.17], [-6.45, 0.28, 8.83], [-6.46, 2.02, 9.05], [-4.61, 7.79, 9.37], [-6.46, 3.9, 11.21], [-4.61, 1.88, 11.51], [-4.61, 3.61, 11.73], [-4.61, 3.77, 13.4], [-6.45, 1.82, 13.99], [-6.45, 1.65, 15.66], [-6.45, 3.82, 15.88], [-4.61, 1.95, 16.19], [-6.45, 1.95, 18.01], [-4.61, 0.08, 18.32], [-4.61, 2.25, 18.54], [-4.61, 2.08, 20.21], [-6.45, 0.13, 20.8], [-6.46, 0.28, 22.47], [-6.46, 2.08, 22.69], [-4.63, 7.83, 23.02], [-6.4, 3.99, 25.42], [-4.71, 1.92, 24.87], [-4.57, 3.57, 25.29], [-3.98, 3.12, 27.02], [-6.45, 4.01, 7.17], [-6.45, 4.18, 8.83], [-6.46, 5.92, 9.05], [-4.61, 3.89, 9.37], [-6.46, 0.0, 11.21], [-4.61, 5.78, 11.51], [-4.61, 7.51, 11.73], [-4.61, 7.67, 13.4], [-6.45, 5.72, 13.99], [-6.45, 5.55, 15.66], [-6.45, 7.72, 15.88], [-4.61, 5.85, 16.19], [-6.45, 5.85, 18.01], [-4.61, 3.98, 18.32], [-4.61, 6.15, 18.54], [-4.61, 5.99, 20.21], [-6.45, 4.04, 20.8], [-6.45, 4.18, 22.45], [-6.53, 5.96, 22.68], [-4.65, 4.04, 23.14], [-6.42, 7.8, 24.74], [-4.57, 5.82, 25.43], [-4.63, 7.55, 25.27], [-4.83, 0.18, 27.0], [-2.77, 0.11, 7.17], [-2.77, 0.28, 8.83], [-2.77, 2.02, 9.05], [-0.93, 7.79, 9.37], [-2.77, 3.9, 11.21], [-0.93, 1.88, 11.51], [-0.92, 3.61, 11.73], [-0.92, 3.77, 13.4], [-2.77, 1.82, 13.99], [-2.77, 1.65, 15.66], [-2.77, 3.82, 15.88], [-0.92, 1.95, 16.19], [-2.77, 1.95, 18.01], [-0.92, 0.08, 18.32], [-0.92, 2.25, 18.54], [-0.92, 2.08, 20.21], [-2.77, 0.13, 20.8], [-2.77, 0.03, 22.46], [-2.75, 2.11, 22.71], [-0.89, 0.15, 23.2], [-2.77, 4.05, 24.94], [-0.93, 2.24, 25.04], [-0.91, 4.38, 25.17], [-0.81, 4.03, 27.22], [-2.77, 4.01, 7.17], [-2.77, 4.18, 8.83], [-2.77, 5.92, 9.05], [-0.93, 3.89, 9.37], [-2.77, 0.0, 11.21], [-0.93, 5.78, 11.51], [-0.92, 7.51, 11.73], [-0.92, 7.67, 13.4], [-2.77, 5.72, 13.99], [-2.77, 5.55, 15.66], [-2.77, 7.72, 15.88], [-0.92, 5.85, 16.19], [-2.77, 5.85, 18.01], [-0.92, 3.98, 18.32], [-0.92, 6.15, 18.54], [-0.92, 5.99, 20.21], [-2.77, 4.04, 20.8], [-2.78, 3.95, 22.46], [-2.75, 5.99, 22.7], [-0.9, 4.16, 23.13], [-2.85, 0.12, 24.92], [-0.93, 6.13, 25.41], [-0.96, 0.51, 25.22], [-1.49, 0.99, 27.16], [-10.14, 0.11, 7.17], [-10.14, 0.28, 8.83], [-10.14, 2.02, 9.05], [-8.3, 7.79, 9.37], [-10.14, 3.9, 11.21], [-8.3, 1.88, 11.51], [-8.3, 3.61, 11.73], [-8.3, 3.77, 13.4], [-10.14, 1.82, 13.99], [-10.14, 1.65, 15.66], [-10.14, 3.82, 15.88], [-8.3, 1.95, 16.19], [-10.14, 1.95, 18.01], [-8.3, 0.08, 18.32], [-8.3, 2.25, 18.54], [-8.3, 2.08, 20.21], [-10.14, 0.13, 20.8], [-10.14, 0.06, 22.46], [-10.16, 2.11, 22.71], [-8.34, 0.16, 23.21], [-10.16, 4.02, 25.06], [-8.25, 2.01, 25.37], [-8.3, 3.73, 25.26], [-8.74, 4.12, 27.24], [-10.14, 4.01, 7.17], [-10.14, 4.18, 8.83], [-10.14, 5.92, 9.05], [-8.3, 3.89, 9.37], [-10.14, 0.0, 11.21], [-8.3, 5.78, 11.51], [-8.3, 7.51, 11.73], [-8.3, 7.67, 13.4], [-10.14, 5.72, 13.99], [-10.14, 5.55, 15.66], [-10.14, 7.72, 15.88], [-8.3, 5.85, 16.19], [-10.14, 5.85, 18.01], [-8.3, 3.98, 18.32], [-8.3, 6.15, 18.54], [-8.3, 5.99, 20.21], [-10.14, 4.04, 20.8], [-10.12, 3.96, 22.46], [-10.09, 6.01, 22.71], [-8.25, 3.95, 23.22], [-10.15, 0.19, 25.37], [-8.39, 5.87, 25.19], [-8.31, 7.6, 25.28], [-7.72, 7.69, 27.05], [-10.22, 1.62, 48.55], [-9.29, 4.21, 48.48], [-0.99, 4.22, 48.84], [-10.18, 5.46, 46.44], [-9.25, 0.25, 46.42], [-8.31, 2.83, 46.42], [-10.17, 1.54, 44.2], [-9.24, 4.14, 44.2], [-0.94, 4.14, 44.2], [-10.17, 5.44, 41.97], [-9.24, 0.24, 41.97], [-8.31, 2.84, 41.96], [-10.17, 1.54, 39.73], [-9.24, 4.14, 39.73], [-0.94, 4.14, 39.73], [-10.17, 5.44, 37.5], [-9.24, 0.24, 37.5], [-8.31, 2.84, 37.5], [-10.17, 1.54, 35.27], [-9.24, 4.14, 35.27], [-0.94, 4.14, 35.26], [-10.16, 5.44, 33.01], [-9.25, 0.23, 33.05], [-8.32, 2.84, 33.04], [-10.16, 1.53, 30.81], [-9.27, 4.09, 30.73], [-0.94, 4.1, 30.83], [-10.29, 5.0, 28.18], [-9.25, 0.26, 28.76], [-8.18, 2.72, 28.7], [-2.84, 6.82, 48.55], [-1.91, 1.61, 48.48], [-4.68, 1.62, 48.84], [-2.81, 2.86, 46.44], [-1.88, 5.45, 46.42], [-0.93, 0.22, 46.42], [-2.79, 6.74, 44.2], [-1.87, 1.54, 44.2], [-4.63, 1.54, 44.2], [-2.79, 2.84, 41.97], [-1.87, 5.44, 41.97], [-0.94, 0.24, 41.96], [-2.79, 6.74, 39.73], [-1.87, 1.54, 39.73], [-4.63, 1.54, 39.73], [-2.79, 2.84, 37.5], [-1.87, 5.44, 37.5], [-0.94, 0.24, 37.5], [-2.79, 6.74, 35.27], [-1.87, 1.54, 35.27], [-4.63, 1.54, 35.26], [-2.79, 2.83, 33.01], [-1.86, 5.43, 33.06], [-0.94, 0.24, 33.04], [-2.85, 6.79, 30.87], [-1.82, 1.52, 30.73], [-4.58, 1.57, 30.8], [-2.26, 2.74, 27.93], [-2.01, 5.5, 28.85], [-0.75, 7.78, 28.75], [-6.53, 4.22, 48.55], [-5.6, 6.81, 48.48], [-8.37, 6.82, 48.84], [-6.49, 0.26, 46.44], [-5.57, 2.85, 46.42], [-4.62, 5.43, 46.42], [-6.48, 4.14, 44.2], [-5.56, 6.74, 44.2], [-8.31, 6.74, 44.2], [-6.48, 0.24, 41.97], [-5.56, 2.84, 41.97], [-4.63, 5.44, 41.96], [-6.48, 4.14, 39.73], [-5.56, 6.74, 39.73], [-8.31, 6.74, 39.73], [-6.48, 0.24, 37.5], [-5.56, 2.84, 37.5], [-4.63, 5.44, 37.5], [-6.48, 4.14, 35.27], [-5.56, 6.74, 35.27], [-8.31, 6.74, 35.26], [-6.49, 0.26, 33.04], [-5.54, 2.84, 33.06], [-4.63, 5.45, 33.07], [-6.5, 4.2, 30.88], [-5.56, 6.79, 30.84], [-8.31, 6.7, 30.79], [-6.3, 0.24, 28.39], [-5.61, 2.97, 28.81], [-4.59, 5.4, 28.74]], "largest_force_eV_per_A": 0.067}, "notes_on_the_results": {"warnings": ["In r²SCAN's narrower gaps the two crystals' bands overlap, so charge that passes between them may make the offsets too small.", "The joined cell has rearranged, moving an atom of O in MoO₃ by 1.3 Å, and another search could end elsewhere."]}, "run_times": ["structure search with the learned potential PET-MAD and D3 (234 atoms): 621 s on 16 vCPUs (Intel Xeon).", "r²SCAN+rVV10 potentials and edges of a bulk crystal in our DFT code, 2 runs (3 to 16 atoms): 5 to 6 s each on 16 vCPUs (AMD EPYC).", "HSE06 band edges of a bulk crystal in our DFT code, 2 runs (3 to 16 atoms): 10 to 13 s each on 16 vCPUs (AMD EPYC, Intel Xeon).", "r²SCAN+rVV10 relaxation of a slab in our DFT code, 3 runs (90 to 234 atoms): 91 to 3,142 s each on 16 vCPUs (AMD EPYC, Intel Xeon).", "r²SCAN+rVV10 single point of a slab in our DFT code, 3 runs (90 to 234 atoms): 31 to 444 s each on 16 vCPUs (AMD EPYC)."]}